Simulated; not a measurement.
{"formula": "La5Mg2Ru3", "space_group": "I2_13", "property": "orbital make-up of the electronic states", "method": {"name": "r²SCAN, with Löwdin's projections of the states", "program": "our DFT code", "known_error": "In our tests on 61 crystals, our DFT code and VASP agreed within 0.05 eV on a centre and 1 point on a share nine times in ten, but another choice of orbitals often changes a share by 10 to 60% of itself, and typically moves a centre by 0.1 eV, or by 0.3 for an early metal's d and 0.7 for a metal's p."}, "notes": ["Our DFT code projects the states on free atoms' orbitals, made orthogonal by Löwdin's method, and our own script averages over energy, so counts and shares are approximate.", "A shell's centre is the mean energy of the middle 80% of its filled states, over all its element's atoms, and its marks are the means around their 10% and 90% points. Its count includes its share of the bonds, so a formally empty shell has one too.", "Energies are from the Fermi level, and states are counted down to −12 eV, or −17 for La 5d. A shell may have gaps between its marks, so its centre is a mean and needn't be a level. Weight in a distant band can pull a mark far out, and the centre too.", "Densities of states are of both spins, and are converged to about 5%, except beside narrow peaks and in dips. Those at the Fermi level are averaged over about 0.1 eV, so beside a steep edge they take in its tail.", "The rest of the states lies in shells that aren't named, such as most elements' outer s, or in no orbital, as between the atoms. Most metals' empty p shells aren't projected on, so their neighbours' counts and shares take in part of that weight.", "The d shell of La is wide enough to take in part of the neighbours' states, so its weight in the filled states and at the Fermi level can be too high.", "The f shell of La is empty in the free atom, so its count is mixed in from other states, and its weight in the filled states and at the Fermi level depends much on the projection."], "values": {"filled_shells": {"La 5d": {"electrons_per_atom": 2.3, "centre_eV": -1.76, "lower_mark_eV": -3.1, "upper_mark_eV": -0.4}, "La 4f": {"electrons_per_atom": 0.2, "centre_eV": -1.39, "lower_mark_eV": -2.3, "upper_mark_eV": -0.4}, "Ru 4d": {"electrons_per_atom": 7.6, "centre_eV": -1.73, "lower_mark_eV": -2.5, "upper_mark_eV": -1.0}}, "states_at_the_fermi_level_per_eV_per_atom": 0.41, "mean_states_per_eV_per_atom_in_ranges_from_the_fermi_level": {"−1.5 to 0 eV": 1.02, "−0.3 to 0 eV": 0.52, "0 to 0.3 eV": 0.57, "0 to 1.5 eV": 0.84}, "shares_at_the_fermi_level_percent": {"La 5d": 52, "Ru 4d": 17, "La 4f": 5, "the rest": 25}, "states_at_the_fermi_level_per_eV_per_atom_of_its_element": {"La 5d": 0.42, "La 4f": 0.044, "Ru 4d": 0.24}}, "structure": {"cell": {"a": 10.067}, "sites": [["La", "8a", 0.1042, 0.1042, 0.1042], ["La", "12b", 0.4306, 0, 0.25], ["Mg", "8a", 0.2962, 0.2962, 0.2962], ["Ru", "12b", 0.8828, 0, 0.25]], "relaxed_in": "r²SCAN", "starting_structure": "a guess, made by putting other elements into another crystal's structure, and relaxing or resizing it with learned potentials"}, "ground_state": {"method": "r²SCAN", "program": "our DFT code", "energy_above_hull_meV_per_atom": 0, "magnetic_order": "none"}, "notes_on_the_results": {"notes": ["Within 1.5 eV of the Fermi level the density of states, per eV and atom and averaged over about 0.1 eV, is highest (2.44) at −1.30 eV. It stays above half of that from −2.53 to −1.12 eV, which reaches beyond those 1.5 eV. Within 1.5 eV of the Fermi level it is lowest (0.40) at +0.05 eV."]}, "run_times": {"this_property": ["Our DFT code, r²SCAN single point with density of states (20 atoms, 5×5×5 k-mesh, 9×9×9 k-mesh for the density of states): 2.1 min on 16 vCPUs (Intel Xeon)."]}}